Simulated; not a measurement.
{"series": "The 180° wall on (010), with the tetragonal pattern reversed and the polar layers in register, which is locally Pbca, moving so that the threefold oxygens pass through the cations' plane, into the next tetrahedron along c, in HfO₂, with W in place of Hf, with a charge of +2, at (0, 0, 0) of the non-polar parent's cell", "what_changes": "the cell's width", "about": "These values are gathered from the members' own records, and the series may have further members that aren't given here. A pair of members is compared in the methods that have both. The methods disagree on it if two put it in opposite orders, each by more than any stated margin, and it's otherwise too close to tell if one is within that margin. Signs are counted likewise. A percentage is null where the mean size is within the margin. Agreement between methods doesn't show that they're right.", "quantities": [{"quantity": "the defect's binding energy to the wall, in eV", "methods_and_checks": ["Plane-wave PAW DFT at 0 K in the DFT code. The structures are r²SCAN+rVV10's, and the other methods are single points on those, scaled to their own lattices. No measured binding energy was found. In cells of 1.5 to 2.25 times the area, those of 54 cases in wurtzites changed on average by 7% of their mean size (one more took another form), three in PbTiO₃ by 27% and nine in HfO₂ by 23%."], "members": [{"member": "one defect to 53 Å²", "r²SCAN+rVV10": -0.009, "r²SCAN": -0.01, "PBEsol": -0.009, "LDA": -0.009, "HSE06": -0.01}, {"member": "one defect to 106 Å²", "note": "HSE06 gives no values. It crashed, or ran out of time or memory.", "r²SCAN+rVV10": -0.008, "r²SCAN": -0.008, "PBEsol": -0.008, "LDA": -0.008}], "agreement": {"margin": 0.02, "all methods": {"on_each_member's_sign": {"agree": 0, "disagree": 0, "too_close_to_tell": 2}, "on_each_pair's_order": {"agree": 0, "disagree": 0, "too_close_to_tell": 1}}, "r²SCAN against r²SCAN+rVV10": {"on_each_member's_sign": {"agree": 0, "disagree": 0, "too_close_to_tell": 2}, "on_each_pair's_order": {"agree": 0, "disagree": 0, "too_close_to_tell": 1}, "mean_difference": -0.0005, "mean_absolute_difference_as_percent_of_the_mean_size": null, "mean_absolute_difference_in_changes_between_members_as_percent_of_their_mean_size": null}, "PBEsol against r²SCAN+rVV10": {"on_each_member's_sign": {"agree": 0, "disagree": 0, "too_close_to_tell": 2}, "on_each_pair's_order": {"agree": 0, "disagree": 0, "too_close_to_tell": 1}, "mean_difference": 0.0, "mean_absolute_difference_as_percent_of_the_mean_size": null, "mean_absolute_difference_in_changes_between_members_as_percent_of_their_mean_size": null}, "LDA against r²SCAN+rVV10": {"on_each_member's_sign": {"agree": 0, "disagree": 0, "too_close_to_tell": 2}, "on_each_pair's_order": {"agree": 0, "disagree": 0, "too_close_to_tell": 1}, "mean_difference": 0.0, "mean_absolute_difference_as_percent_of_the_mean_size": null, "mean_absolute_difference_in_changes_between_members_as_percent_of_their_mean_size": null}}}, {"quantity": "the barrier of the step through the defect, as the mean of its two directions, less the clean wall's, in eV", "methods_and_checks": ["Plane-wave PAW DFT at 0 K in the DFT code. The structures are r²SCAN+rVV10's, and the other methods are single points on those, scaled to their own lattices. These barriers are for a periodic cell, and none has been checked against a measurement. In AlN eight defects' effects on one changed by 100% of their mean size, on average, in a cell of twice the area."], "members": [{"member": "one defect to 53 Å²", "r²SCAN+rVV10": 0.159, "r²SCAN": 0.138, "PBEsol": 0.176, "LDA": 0.212, "HSE06": 0.146}, {"member": "one defect to 106 Å²", "note": "HSE06 gives no values. It crashed, or ran out of time or memory.", "r²SCAN+rVV10": 0.016, "r²SCAN": -0.034, "PBEsol": 0.035, "LDA": 0.104}], "agreement": {"margin": 0.02, "all methods": {"on_each_member's_sign": {"agree": 1, "disagree": 1}, "on_each_pair's_order": {"agree": 1, "disagree": 0}}, "r²SCAN against r²SCAN+rVV10": {"on_each_member's_sign": {"agree": 1, "disagree": 0, "too_close_to_tell": 1}, "on_each_pair's_order": {"agree": 1, "disagree": 0}, "mean_difference": -0.0355, "mean_absolute_difference_as_percent_of_the_mean_size": 40.6, "mean_absolute_difference_in_changes_between_members_as_percent_of_their_mean_size": 20.3}, "PBEsol against r²SCAN+rVV10": {"on_each_member's_sign": {"agree": 1, "disagree": 0, "too_close_to_tell": 1}, "on_each_pair's_order": {"agree": 1, "disagree": 0}, "mean_difference": 0.018, "mean_absolute_difference_as_percent_of_the_mean_size": 20.6, "mean_absolute_difference_in_changes_between_members_as_percent_of_their_mean_size": 1.4}, "LDA against r²SCAN+rVV10": {"on_each_member's_sign": {"agree": 1, "disagree": 0, "too_close_to_tell": 1}, "on_each_pair's_order": {"agree": 1, "disagree": 0}, "mean_difference": 0.0705, "mean_absolute_difference_as_percent_of_the_mean_size": 80.6, "mean_absolute_difference_in_changes_between_members_as_percent_of_their_mean_size": 24.5}}}, {"quantity": "the highest climb to pass the defect, in the harder direction, less the clean wall's barrier, in eV", "methods_and_checks": ["Plane-wave PAW DFT at 0 K in the DFT code. The structures are r²SCAN+rVV10's, and the other methods are single points on those, scaled to their own lattices. These barriers are for a periodic cell, and none has been checked against a measurement. In AlN eight defects' effects on one changed by 100% of their mean size, on average, in a cell of twice the area."], "members": [{"member": "one defect to 53 Å²", "r²SCAN+rVV10": 0.31, "r²SCAN": 0.339, "PBEsol": 0.295, "LDA": 0.271, "HSE06": 0.353}, {"member": "one defect to 106 Å²", "note": "HSE06 gives no values. It crashed, or ran out of time or memory.", "r²SCAN+rVV10": 0.218, "r²SCAN": 0.244, "PBEsol": 0.212, "LDA": 0.189}], "agreement": {"margin": 0.02, "all methods": {"on_each_member's_sign": {"agree": 2, "disagree": 0}, "on_each_pair's_order": {"agree": 1, "disagree": 0}}, "r²SCAN against r²SCAN+rVV10": {"on_each_member's_sign": {"agree": 2, "disagree": 0}, "on_each_pair's_order": {"agree": 1, "disagree": 0}, "mean_difference": 0.0275, "mean_absolute_difference_as_percent_of_the_mean_size": 10.4, "mean_absolute_difference_in_changes_between_members_as_percent_of_their_mean_size": 3.3}, "PBEsol against r²SCAN+rVV10": {"on_each_member's_sign": {"agree": 2, "disagree": 0}, "on_each_pair's_order": {"agree": 1, "disagree": 0}, "mean_difference": -0.0105, "mean_absolute_difference_as_percent_of_the_mean_size": 4.0, "mean_absolute_difference_in_changes_between_members_as_percent_of_their_mean_size": 9.8}, "LDA against r²SCAN+rVV10": {"on_each_member's_sign": {"agree": 2, "disagree": 0}, "on_each_pair's_order": {"agree": 1, "disagree": 0}, "mean_difference": -0.034, "mean_absolute_difference_as_percent_of_the_mean_size": 12.9, "mean_absolute_difference_in_changes_between_members_as_percent_of_their_mean_size": 10.9}}}]}